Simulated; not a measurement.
{"formula": "Ba3MgUS6", "space_group": "R-3c", "property": "orbital make-up of the electronic states", "method": {"name": "r²SCAN+rVV10, with Löwdin's projections of the states", "program": "our DFT code", "known_error": "In our tests on 61 crystals, our DFT code and VASP agreed within 0.05 eV on a centre and 1 point on a share nine times in ten, but another choice of orbitals often changes a share by 10 to 60% of itself, and typically moves a centre by 0.1 eV, or by 0.3 for an early metal's d and 0.7 for a metal's p."}, "notes": ["Our DFT code projects the states on free atoms' orbitals, made orthogonal by Löwdin's method, and our own script averages over energy, so counts and shares are approximate.", "A shell's centre is the mean energy of the middle 80% of its filled states, over all its element's atoms, and its marks are the means around their 10% and 90% points. Its count includes its share of the bonds, so a formally empty shell has one too.", "Energies are from the valence-band top, and states are counted down to −12 eV, or −17 for Ba 5p, U 6d and S 3p. A shell may have gaps between its marks, so its centre is a mean and needn't be a level. Weight in a distant band can pull a mark far out, and the centre too.", "In reality the 5f states of U are much changed by spin–orbit coupling and by correlation, which are left out, so their figures are only a rough guide.", "The shares of the highest filled and the lowest empty state are means over any states that are degenerate with them. Those within 0.3 eV can differ, since a flatter band nearby can outweigh that state.", "The rest of the states lies in shells that aren't named, such as most elements' outer s, or in no orbital, as between the atoms. Most metals' empty p shells aren't projected on, so their neighbours' counts and shares take in part of that weight.", "The empty d shell of Ba is projected on for the shares, and not for the counts.", "The d shells of Ba and U are wide enough to take in part of the neighbours' states, so their weight in the filled states can be too high.", "These states are calculated without spin–orbit coupling, which would split Ba 5p.", "The remaining notes are on the crystal's structure and ground state.", "A partly filled 5f shell has several states in r²SCAN, and a calculation can end in one that is up to 0.1 eV per atom above the lowest, with another gap and another ranking of the magnetic orders.", "The ground state's moments on uranium are the spins alone, without the orbital moments that spin–orbit coupling brings. The real moments on uranium, and their order, may be quite different, or they may vanish.", "r²SCAN puts the filled 5f levels of uranium too high and the empty ones too low, so the real gap may be much wider than r²SCAN's.", "With spin–orbit coupling a gap in r²SCAN+rVV10 is usually too narrow, so it needn't be nearer the real one than the gap without.", "r²SCAN+rVV10 can choose the wrong magnetic order, or give one to a crystal that really has none."], "caution": "The crystal's structure or ground state is in some doubt; see the notes after the results.", "structure": {"cell": {"a": 12.057, "c": 13.699}, "sites": [["Ba", "18e", 0.3793, 0, 0.25], ["Mg", "6b", 0, 0, 0], ["U", "6a", 0, 0, 0.25], ["S", "36f", 0.0254, 0.1805, 0.3824]], "relaxed_in": "r²SCAN+rVV10", "starting_structure": "a guess, made by putting other elements into another crystal's structure, and relaxing or resizing it with learned potentials"}, "values": {"filled_shells": {"Ba 5p": {"electrons_per_atom": 6.0, "centre_eV": -13.05, "lower_mark_eV": -13.8, "upper_mark_eV": -11.9}, "U 6d": {"electrons_per_atom": 2.5, "centre_eV": null, "lower_mark_eV": null, "upper_mark_eV": -2.4}, "U 5f": {"electrons_per_atom": 2.9, "centre_eV": -1.08, "lower_mark_eV": -2.8, "upper_mark_eV": -0.2}, "S 3p": {"electrons_per_atom": 5.1, "centre_eV": -2.75, "lower_mark_eV": -4.1, "upper_mark_eV": -1.7}}, "shares_within_0.3_eV_of_the_valence_band_top_percent": {"U 5f": 74, "S 3p": 21, "Ba 5d": 2, "U 6d": 1, "the rest": 2}, "shares_within_0.3_eV_of_the_conduction_band_bottom_percent": {"U 5f": 82, "S 3p": 11, "Ba 5d": 3, "U 6d": 2, "the rest": 2}, "shares_of_the_highest_filled_state_percent": {"U 5f": 66, "S 3p": 32, "Ba 5d": 1, "the rest": 1}, "shares_of_the_lowest_empty_state_percent": {"U 5f": 84, "S 3p": 8, "Ba 5d": 3, "U 6d": 2, "the rest": 3}, "other_spins_edge_below_the_valence_band_top_eV": 1.35, "other_spins_edge_above_the_conduction_band_bottom_eV": 0.63, "top_and_bottom_have_opposite_spins": false}, "ground_state": {"method": "r²SCAN+rVV10", "program": "our DFT code", "energy_above_hull_meV_per_atom": 0, "magnetic_order": "ferromagnetic", "kind_of_order_is_decided_in_this_method": false}, "notes_on_the_results": {"notes": ["Part of U 6d lies far down, among the s bands, which pull its lower mark down to −12.7 eV, and can pull its centre too, which comes out at −5.11 eV, so neither is given as a value.", "The highest energy at which Ba 5p holds most of the states is −12.60 eV, with no empty range between that and the next filled states.", "The remaining notes are on the crystal's structure and ground state.", "The magnetic order is undecided, since the lowest states are too close to rank with confidence.", "The gap depends on the order: in r²SCAN+rVV10 and on the same k-points, another state, with opposed spins and no net moment, has a gap that is 0.09 eV wider."]}, "run_times": {"this_property": ["Our DFT code, r²SCAN+rVV10 single point with density of states, 2 runs (22 atoms, 4×4×4 k-mesh, 7×7×7 k-mesh for the density of states, spin-polarised): 2.2 min each on 16 vCPUs (Intel Xeon).", "Of these, the runs added for the analysis of the shells (methods run: r²SCAN+rVV10) used 35 vCPU-minutes.", "Of these, the runs added for the analysis of the band edges (methods run: r²SCAN+rVV10) used 36 vCPU-minutes.", "A calculation may also rest on runs that weren't added for it."]}}